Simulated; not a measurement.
{"film": "amorphous InGaZnO₄", "defect": "an oxygen vacancy", "series": "Oxygen vacancies in amorphous InGaZnO₄, from site to site", "method": "Plane-wave PAW DFT in our DFT code, at the one k-point (¼, ¼, ¼) and at the film's own fixed lattice. r²SCAN found the structures, with the middle of a smooth cutoff at 330 eV in the searches and then at 540 eV. HSE06, DD-PBE0 and HISS are single points at those structures, at 510 eV. DD-PBE0 has 1/ε∞ = 0.276 of exact exchange, by the film's calculated ε∞, and HISS is a double range-separated hybrid. An even number of electrons was relaxed without spin, and then tested for a lower magnetic state in r²SCAN, but in the hybrids only at saddles with a narrow gap. \"HSE06, relaxed\" is no single point, but has each structure converged again in HSE06. At each charge DFT relaxed starting structures about the site, and for a full shell that stayed there a learned potential proposed more. The lowest form at the site was taken, which needn't be the lowest in the cell. Where hops were searched, it then settled, step by step, into any lower minimum that it reaches with its electrons kept, either over less than 0.2 eV or, if that minimum is no hop away, by a way no higher than its lowest hop. Values are for the settled form unless they say otherwise. A vacancy lies at that O site of the perfect film which is left over when all O are matched to those by the least movement, so it can move while trapped electrons stay on some of the same metals. An ionised one often settles at another site, and its main level then includes that move. Annealing, which wasn't done, would let an ionised one find lower sites and the glass close up further about it, and so raise its levels. A hop moves an O or H by over 1.5 Å to another site, or changes what an H is bonded to. It keeps any trapped electrons at every minimum and saddle on its way, and in r²SCAN has a barrier back of at least 0.15 eV. Its barrier is r²SCAN's highest saddle over the start, with no zero-point energy or correction for images. Where it has several, those within 0.1 eV of that one were tested too, and some lower ones, as where its prefactor is large. Its rate adds the waiting time over any of them that lengthens the wait by a quarter or more in some method. An untested one may still be the slowest. A rate is along that one way, and counts no time in any minimum but the start. A hop's end may fall further. A single hop may be undone, so these aren't the activation energies of diffusion. Climbing-image nudged elastic bands (NEBs) ran towards the likeliest neighbouring minima. A saddle was sought at each hump, and any that converged was relaxed down both sides, until saddles, or NEBs with no hump, joined the two ends, or a few rounds had run. The lowest hops found are given, with each sort of end in turn. Rates are from harmonic transition-state theory with quantum modes and no thermal expansion, times Skodje and Truhlar's tunnelling factor for a parabolic barrier. A prefactor is one saddle's rate divided by exp(−barrier/kT), so it includes the zero-point energy, which the barrier leaves out. Every method's rate has r²SCAN's prefactor, in which any other mode within 15 cm⁻¹ of zero counts as 15. The modes are the whole cell's, at the lower cutoff. Structures and charges are r²SCAN's. In, Ga and Zn count as bonded to O within 2.65, 2.35 and 2.5 Å, and to H within 2.45, 2.2 and 2.25. A bond to O is broken or made if it passes that by 0.15 Å on both sides. Coordinates are in Å from the O, the vacant site, the H or the middle of two H.", "film's_making": "The film is modelled by 8 cubic, periodic and stoichiometric cells of 168 atoms, with no surface and no hydrogen of their own. A learned potential cooled each from a melt, at 10 K/ps from 1,900 to 700 K, at no pressure. r²SCAN relaxed the cells to zero pressure, though a cube keeps a shear stress of about 1 GPa, and aged them: it put a vacancy (neutral, and +2) or a proton at each O, or a hydride beside each metal atom, relaxed, undid that and relaxed again, and kept any form that was over 0.04 eV lower with no O–O or metal–metal bond. A wider search can still find lower ones. A sputtered or ALD film isn't made so, and its structure may differ.", "known_errors": "At 34 sites r²SCAN's search was repeated with twice the effort and another seed. Of their 50 lowest barriers, 37 stayed within 0.05 eV. The rest moved by a median of 24%, and three several-fold, mostly as the defect began in another form. At the full cutoff and with opposite finite differences, 12 hops' r²SCAN prefactors moved by 0.08 of a decade (root mean square; 20%), but the harmonic approximation itself wasn't tested. Converged again in cells eight times as large, in r²SCAN at the lower cutoff, 61 barriers moved by 0.10 eV (root mean square; 12% of their mean), and most where the defect rearranges the film widely. Nine more had saddles whose filled level lay over r²SCAN's conduction edge or within 0.3 eV of it, and at least four of those ionised. Even with their electrons kept at the defect, the nine fell by 25% on average (17% in HSE06 at those structures), and two by over 75%. At the same structures, 31 r²SCAN barriers differed in VASP by 0.05 eV (root mean square; 6%). Against the RPA at the same structures, 36 barriers of defects with H were on average 12% lower in r²SCAN, and 7 to 8% in HSE06 and DD-PBE0, while HISS's scattered by 12%. For 24 of bare vacancies, the root mean square difference was 5% in HSE06 and DD-PBE0, 10% in r²SCAN and 14% in HISS. ", "lab_check": "We found no measured barrier or rate that is known to be this defect's, so these values are unchecked. Models of films' anneals and transistors' drift that were built on like calculations have missed their tests against measurements.", "cell": {"atoms": "In24 Ga24 Zn24 O96", "side_Å": 12.75, "film's_density_g/cm³": 5.84}, "site": "cell 6, site 73 (In3Ga), an O that was chosen at random, apart from its cell's others", "charges": [{"charge": "+2", "start": {"vacant_O_site_in_the_perfect_film": {"its_metals_(and_how_many_O_each_has)": "Ga at 1.91 Å (5 O), In at 2.14 Å (6 O), In at 2.26 Å (6 O), In at 2.33 Å (6 O)", "Bader_charge_e": -1.31, "electron's_potential_energy_over_the_mean_at_O_eV": 0.09}}, "search": "12 relaxations at neighbouring places, 20 NEBs and 28 saddles", "hops": [{"hop": "the vacancy moves", "saddles_on_the_way": 1, "film's_change": {"furthest_move": "O by 1.99 Å", "move_over_0.5_Å": "2 O", "bonds_broken": "1 Ga–O", "bonds_made": "1 In–O and 1 Ga–O"}, "saddle": {"its_unstable_mode_moves_most": "O", "moving_O's_metals": "In at 2.05 Å (5 O), In at 2.11 Å (6 O)", "atoms_within_3.5_Å_of_the_moving_O_xyz": "O 0.00 0.00 0.00; In 0.37 -1.97 0.45; In -1.24 1.70 -0.13; Ga 2.01 1.34 -0.20; O 0.64 2.47 0.61; In -1.81 -1.19 -1.80; O -0.01 -2.25 -1.71; O -1.98 0.82 -2.01; O 0.42 -1.80 2.55; O 3.24 -0.04 -0.50; O 1.91 1.90 -1.95; O 2.27 -2.54 -0.16; O -3.16 1.04 0.74", "imaginary_wavenumber_cm⁻¹": 165}, "end": {"metals_about_the_emptied_site": "In2GaZn"}, "end_over_the_start_eV": {"r²SCAN": -1.12, "HSE06": -1.18, "DD-PBE0": -1.19, "HISS": -1.24, "HSE06, relaxed": -1.17}, "barrier_eV": {"r²SCAN": 0.29, "HSE06": 0.31, "DD-PBE0": 0.31, "HISS": 0.33, "HSE06, relaxed": 0.32}, "barrier's_range_across_methods": {"eV": 0.04, "percent_of_their_mean": 14}, "repeats": [{"method": "r²SCAN in VASP 6.6.1, with its usual PAW potentials (In_d, Ga_d, Zn, O and H), at 600 eV and at the same k-point and structures. Where a filled level lies within 0.5 eV of the conduction edge, the lower of a singlet and a triplet is taken. A charged cell's PBEsol start warns of BRMIX, as it begins from neutral atoms.", "barrier_eV": 0.29}], "zero-point_change_eV": -0.02, "rates": {"100 °C": {"prefactor_THz": 33.0, "log10_of_the_rate_per_second": {"r²SCAN": 9.6, "HSE06": 9.4, "DD-PBE0": 9.3, "HISS": 9.0, "HSE06, relaxed": 9.2}, "range_in_decades": 0.6}, "250 °C": {"prefactor_THz": 31.0, "log10_of_the_rate_per_second": {"r²SCAN": 10.7, "HSE06": 10.5, "DD-PBE0": 10.5, "HISS": 10.3, "HSE06, relaxed": 10.4}, "range_in_decades": 0.4}, "400 °C": {"prefactor_THz": 31.0, "log10_of_the_rate_per_second": {"r²SCAN": 11.3, "HSE06": 11.2, "DD-PBE0": 11.2, "HISS": 11.0, "HSE06, relaxed": 11.1}, "range_in_decades": 0.3}}}, {"hop": "the vacancy moves", "saddles_on_the_way": 3, "at_the_highest": "a rearrangement on the way", "film's_change": {"furthest_move": "O by 2.23 Å", "move_over_0.5_Å": "3 O, 1 In, 1 Ga and 1 Zn", "bonds_broken": "3 In–O and 1 Zn–O", "bonds_made": "3 In–O"}, "saddle": {"its_unstable_mode_moves_most": "O", "moving_O's_metals": "Ga at 1.83 Å (5 O), In at 2.05 Å (5 O)", "atoms_within_3.5_Å_of_the_moving_O_xyz": "O 0.00 0.00 0.00; Ga 1.08 1.23 -0.83; In -0.55 -1.96 -0.22; O -0.51 2.57 -0.05; Zn 2.43 -1.32 0.09; O -0.65 -1.94 1.87; O 2.55 -0.05 -1.34; O 1.32 -2.53 -0.93; In -0.16 -0.16 2.99; In -2.36 1.96 -0.74; O 0.88 1.89 -2.54; O -1.17 -2.09 -2.26; O 2.18 2.48 0.18; O 2.12 -1.63 1.97; O -1.60 1.25 2.76; O 1.58 1.16 2.82; Zn 1.73 -1.46 -2.67", "imaginary_wavenumber_cm⁻¹": 78}, "end": {"metals_about_the_emptied_site": "Ga2Zn"}, "end_over_the_start_eV": {"r²SCAN": -0.96, "HSE06": -0.99, "DD-PBE0": -1.02, "HISS": -1.14, "HSE06, relaxed": -0.98}, "barrier_eV": {"r²SCAN": 0.3, "HSE06": 0.3, "DD-PBE0": 0.3, "HISS": 0.27, "HSE06, relaxed": 0.31}, "barrier's_range_across_methods": {"eV": 0.04, "percent_of_their_mean": 13}, "zero-point_change_eV": 0.01, "other_saddles_that_slow_it": [{"over_r²SCAN's_highest_eV": {"r²SCAN": 0.0, "HSE06": 0.0, "DD-PBE0": -0.01, "HISS": -0.03}, "imaginary_wavenumber_cm⁻¹": 59, "zero-point_change_eV": 0.02, "prefactor_THz": {"100 °C": 0.37, "250 °C": 0.4, "400 °C": 0.41}}, {"over_r²SCAN's_highest_eV": {"r²SCAN": -0.04, "HSE06": -0.05, "DD-PBE0": -0.07, "HISS": -0.12}, "imaginary_wavenumber_cm⁻¹": 88, "zero-point_change_eV": 0.03, "prefactor_THz": {"100 °C": 0.42, "250 °C": 0.49, "400 °C": 0.52}}], "rates": {"100 °C": {"prefactor_THz": 1.9, "log10_of_the_rate_per_second": {"r²SCAN": 7.4, "HSE06": 7.4, "DD-PBE0": 7.6, "HISS": 8.1, "HSE06, relaxed": 7.3}, "range_in_decades": 0.8}, "250 °C": {"prefactor_THz": 2.0, "log10_of_the_rate_per_second": {"r²SCAN": 8.6, "HSE06": 8.5, "DD-PBE0": 8.7, "HISS": 9.1, "HSE06, relaxed": 8.5}, "range_in_decades": 0.6}, "400 °C": {"prefactor_THz": 2.1, "log10_of_the_rate_per_second": {"r²SCAN": 9.2, "HSE06": 9.2, "DD-PBE0": 9.3, "HISS": 9.7, "HSE06, relaxed": 9.2}, "range_in_decades": 0.5}}, "notes": ["Its rates count the other saddles given too, while the barrier and the prefactor beside them are those of r²SCAN's highest alone. A height over it is from single points at both saddles, as the search left them, with spin tested only at a narrow gap. Relaxed HSE06 takes HSE06's."]}, {"hop": "the vacancy moves", "saddles_on_the_way": 2, "film's_change": {"furthest_move": "O by 2.54 Å", "move_over_0.5_Å": "4 O, 2 In and 1 Ga", "bonds_broken": "4 In–O and 1 Zn–O", "bonds_made": "2 In–O, 2 Ga–O and 1 Zn–O"}, "saddle": {"its_unstable_mode_moves_most": "O", "moving_O's_metals": "In at 2.00 Å (5 O), In at 2.02 Å (5 O)", "atoms_within_3.5_Å_of_the_moving_O_xyz": "O 0.00 0.00 0.00; In -0.94 -1.58 -0.79; In -0.32 1.59 1.20; O 0.94 -2.58 -0.64; O -2.25 0.69 1.84; In 1.48 -2.26 1.37; O -2.64 -1.62 0.58; O 2.49 -0.46 1.93; O -0.34 3.16 -0.26; O 1.65 2.15 1.70; O -0.36 -1.52 -2.82; Zn 1.46 2.69 -1.09; In 0.17 0.49 -3.26; O 2.98 1.50 -0.81; Ga 3.23 0.91 0.90", "imaginary_wavenumber_cm⁻¹": 138}, "end": {"metals_about_the_emptied_site": "In3"}, "end_over_the_start_eV": {"r²SCAN": -0.19, "HSE06": -0.19, "DD-PBE0": -0.19, "HISS": -0.19}, "barrier_eV": {"r²SCAN": 0.61, "HSE06": 0.62, "DD-PBE0": 0.62, "HISS": 0.61, "HSE06, relaxed": 0.62}, "barrier's_range_across_methods": {"eV": 0.01, "percent_of_their_mean": 2}, "zero-point_change_eV": 0.0, "rates": {"100 °C": {"prefactor_THz": 1.6, "log10_of_the_rate_per_second": {"r²SCAN": 3.9, "HSE06": 3.9, "DD-PBE0": 3.9, "HISS": 3.9, "HSE06, relaxed": 3.8}, "range_in_decades": 0.2}, "250 °C": {"prefactor_THz": 1.7, "log10_of_the_rate_per_second": {"r²SCAN": 6.3, "HSE06": 6.3, "DD-PBE0": 6.3, "HISS": 6.3, "HSE06, relaxed": 6.2}, "range_in_decades": 0.1}, "400 °C": {"prefactor_THz": 1.7, "log10_of_the_rate_per_second": {"r²SCAN": 7.6, "HSE06": 7.6, "DD-PBE0": 7.6, "HISS": 7.6, "HSE06, relaxed": 7.5}, "range_in_decades": 0.1}}, "notes": ["At the end, relaxing in HSE06 led to another structure, with a move of 1.1 Å, so that has no value."]}]}, {"charge": "0", "start": {"vacant_O_site_in_the_perfect_film": {"its_metals_(and_how_many_O_each_has)": "Ga at 1.91 Å (5 O), In at 2.14 Å (6 O), In at 2.26 Å (6 O), In at 2.33 Å (6 O)", "Bader_charge_e": -1.31, "electron's_potential_energy_over_the_mean_at_O_eV": 0.09}, "trapped_electrons": {"of_the_highest_filled_level": "Ga with 4 O has 16% (and gains 0.49 e), In with 5 O has 13% (and gains 0.41 e), In with 5 O has 6% (and gains 0.17 e)", "closest_of_those_metals": "In–In at 3.14 Å, against 3.23 in the perfect film"}}, "search": "13 relaxations at neighbouring places, 13 NEBs and 12 saddles", "ionising": "It can give electrons to the conduction band. In r²SCAN the lowest such way found has its top 0.31 eV over the start. That is only an upper bound, and has no rate, since the band lies well over its true edge at this k-point. That way is lower than any hop that was found at this charge, so in r²SCAN it would probably ionise first.", "hops": [{"hop": "the vacancy moves", "saddles_on_the_way": 2, "film's_change": {"furthest_move": "O by 2.67 Å", "move_over_0.5_Å": "1 O", "bonds_broken": "1 Ga–O and 1 Zn–O", "bonds_made": "2 In–O"}, "saddle": {"its_unstable_mode_moves_most": "O", "moving_O's_metals": "Ga at 1.80 Å (4 O), In at 2.18 Å (5 O), In at 2.49 Å (6 O)", "atoms_within_3.5_Å_of_the_moving_O_xyz": "O 0.00 0.00 0.00; Ga -0.75 1.03 1.28; In 0.03 0.75 -2.05; Ga -1.76 -1.28 -0.93; In 2.48 -0.20 0.18; O -0.45 -1.66 -2.11; O 1.63 -2.16 0.46; O 2.03 -0.35 -1.90; O -0.56 2.77 0.78; O -0.31 0.38 2.97; O -2.56 0.65 1.61; In 1.49 -2.45 -1.57; O -2.31 -2.37 0.39; O 1.16 2.52 -2.06", "imaginary_wavenumber_cm⁻¹": 181}, "end": {"trapped_electrons": {"of_the_highest_filled_level": "Ga with 3 O has 18% (and gains 0.63 e), In with 5 O has 12% (and gains 0.42 e), Zn with 4 O has 4% (and gains 0.11 e)", "closest_of_those_metals": "Ga–In at 2.80 Å, against 3.07 in the perfect film"}, "metals_about_the_emptied_site": "InGa2Zn"}, "end_over_the_start_eV": {"r²SCAN": 0.16, "HSE06": 0.17, "DD-PBE0": 0.15, "HISS": 0.13, "HSE06, relaxed": 0.18}, "barrier_eV": {"r²SCAN": 0.72, "HSE06": 0.71, "DD-PBE0": 0.7, "HISS": 0.66, "HSE06, relaxed": 0.72}, "barrier's_range_across_methods": {"eV": 0.06, "percent_of_their_mean": 9}, "repeats": [{"method": "r²SCAN in VASP 6.6.1, with its usual PAW potentials (In_d, Ga_d, Zn, O and H), at 600 eV and at the same k-point and structures. Where a filled level lies within 0.5 eV of the conduction edge, the lower of a singlet and a triplet is taken. A charged cell's PBEsol start warns of BRMIX, as it begins from neutral atoms.", "barrier_eV": 0.72}], "zero-point_change_eV": -0.02, "other_saddles_that_slow_it": [{"over_r²SCAN's_highest_eV": {"r²SCAN": -0.15, "HSE06": -0.08, "DD-PBE0": -0.03, "HISS": 0.06}, "imaginary_wavenumber_cm⁻¹": 110, "zero-point_change_eV": -0.01, "prefactor_THz": {"100 °C": 23.0, "250 °C": 24.0, "400 °C": 25.0}}], "rates": {"100 °C": {"prefactor_THz": 9.8, "log10_of_the_rate_per_second": {"DD-PBE0": 3.5, "HISS": 3.5}, "range_in_decades": 0.0}, "250 °C": {"prefactor_THz": 10.0, "log10_of_the_rate_per_second": {"DD-PBE0": 6.2, "HISS": 6.3}, "range_in_decades": 0.1}, "400 °C": {"prefactor_THz": 10.0, "log10_of_the_rate_per_second": {"DD-PBE0": 7.7, "HISS": 7.8}, "range_in_decades": 0.1}}, "notes": ["Its rates count the other saddle given too, while the barrier and the prefactor beside them are those of r²SCAN's highest alone. A height over it is from single points at both saddles, as the search left them, with spin tested only at a narrow gap.", "It has no rate in HSE06 and relaxed HSE06, where at another of its saddles the highest filled level lies over the conduction edge or within 0.3 eV of it."]}], "notes": ["At the start, in r²SCAN, the highest filled level lies over the conduction edge or within 0.3 eV of it, so in a larger cell the band may take its electrons."]}], "note_on_the_runs": "A run of rough relaxations has up to four, with the time of all and the steps of the longest.", "run_times": ["rough r²SCAN relaxations of a search, in our DFT code, 7 runs (167 atoms): 36 to 390 s each on 8 vCPUs (AMD EPYC).", "rough r²SCAN bands, with their saddles and descents, in our DFT code, 33 runs (167 atoms): 165 to 1,177 s each on 8 vCPUs (AMD EPYC, Intel Xeon).", "r²SCAN saddle search and single point, in our DFT code, 5 runs (167 atoms): 244 to 292 s each on 8 vCPUs (AMD EPYC).", "single points in HSE06, DD-PBE0, HISS, with the search for lower states, in our DFT code (167 atoms): 39 s on one H100.", "HSE06 saddle search and single point, in our DFT code, 3 runs (167 atoms): 25 to 28 s each on one H200.", "r²SCAN relaxation and single point, in our DFT code, 4 runs (167 atoms): 192 to 240 s each on 8 vCPUs (AMD EPYC).", "single points in HSE06, DD-PBE0, HISS, with the search for lower states, in our DFT code, 7 runs (167 atoms): 37 to 91 s each on one H200.", "HSE06 relaxation and single point, in our DFT code, 4 runs (167 atoms): 20 to 24 s each on one H200.", "the whole cell's rough r²SCAN force constants, by finite differences, in our DFT code, 6 runs (167 atoms): 156 to 198 s each on one H200.", "HSE06 saddle search and single point, in our DFT code (167 atoms): 38 s on one H100.", "the whole cell's rough r²SCAN force constants, by finite differences, in our DFT code, 3 runs (167 atoms): 177 to 242 s each on one H100.", "single points in r²SCAN, HSE06, DD-PBE0, HISS, with the search for lower states, in our DFT code, 6 runs (167 atoms): 44 to 109 s each on one H100."]}